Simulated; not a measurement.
{"film": "amorphous In–Ga oxide (In:Ga = 1:1)", "defect": "one F in place of an O", "series": "F atoms in place of O in amorphous In–Ga oxide (In:Ga = 1:1), from site to site", "method": "Plane-wave PAW DFT in our DFT code, at the one k-point (¼, ¼, ¼) and at the film's own fixed lattice. r²SCAN found the structures, with the middle of a smooth cutoff at 330 eV in the searches and then at 540 eV. HSE06, DD-PBE0 and HISS are single points at those structures, at 510 eV. DD-PBE0 has 1/ε∞ = 0.275 of exact exchange, by the film's calculated ε∞, and HISS is a double range-separated hybrid. An even number of electrons was relaxed without spin, and then tested for a lower magnetic state in r²SCAN, but not in the hybrids. \"HSE06, relaxed\" is no single point, but has each structure converged again in HSE06. At each charge DFT relaxed starting structures about the site. Where a first round of those gave a form of the wanted sort, with an even number of electrons, a learned potential proposed more. The lowest form of that sort was taken, which needn't be the lowest in the cell. Where hops were searched, it then settled, step by step, into any lower minimum that it reaches with its charge kept, either over less than 0.2 eV or, if that minimum is no hop away, by a way no higher than its lowest hop. The film wasn't annealed about it. At +1 it's the ion F⁻ at the chosen O's site, or within 2.5 Å of it. At −1, r²SCAN searched for a form that traps two further electrons on metals, of which one lies within 4.2 Å of that site or of the ion. Where there is none, or the level (+1/−1) lies over the conduction edge, it's a shallow donor as far as this search shows, and any such trap is at most metastable. Its starts had the ion at or beside its site, so that form and level are for an ion that has had no time to diffuse away. Parting into a neutral vacancy and a distant ion is often lower, and is estimated apart, where both were calculated. That adds the vacancy's formation energy to that of the added ion that is its cell's lowest in r²SCAN, with no interaction or barrier. Charge 0 wasn't searched, since all three traps of one electron that we tested gave it to the band in a larger cell. A hop moves the defect by over 1.5 Å, or changes which anions are bonded to each other. It keeps its charge all the way, and in r²SCAN has a barrier back of at least 0.15 eV. Ways on which the charge leaves for a band weren't aimed at, and don't count. A move of under 2.5 Å counts only if the ion both loses a metal and gains one. Changing places with an O was hardly searched. A hop may only cross the void that it's in, and leaving that can take several times as much, so the lowest doesn't show how mobile it is. Its hops were aimed at places between the film's atoms. Most leave its own site vacant, though an O may move in. Those by way of a second vacancy, which may be far lower, weren't searched. A hop's barrier is r²SCAN's highest saddle over the start, with no zero-point energy or correction for images. Where it has several, those within 0.1 eV of that one were tested too, and some lower ones, as where its prefactor is large. Its rate adds the waiting time over any of them that lengthens the wait by a quarter or more in some method. An untested one may still be the slowest. A rate is along that one way, and counts no time in any minimum but the start. A hop's end may fall further. A single hop may be undone, so these aren't the activation energies of diffusion. Climbing-image nudged elastic bands (NEBs) ran towards the likeliest neighbouring minima. A saddle was sought at each hump, and any that converged was relaxed down both sides, until saddles, or NEBs with no hump, joined the two ends, or a few rounds had run. The lowest hops found are given, with each sort of end in turn. Rates are from harmonic transition-state theory with quantum modes and no thermal expansion, times Skodje and Truhlar's tunnelling factor for a parabolic barrier. A prefactor is one saddle's rate divided by exp(−barrier/kT), so it includes the zero-point energy, which the barrier leaves out. Every method's rate has r²SCAN's prefactor, in which any other mode within 15 cm⁻¹ of zero counts as 15. The modes are the whole cell's, at the lower cutoff. Structures and charges are r²SCAN's. A way that was still unjoined after a few rounds of NEBs was dropped, unless those put it under every joined hop, in which case more were run. In, Ga and Zn count as bonded to O, F or N within 2.65, 2.35 and 2.5 Å, and to Cl within 0.35 more. Two anions are bonded within 2.1 Å, or 2.3 with Cl. A metal's count of O leaves out an added O₂. Its bond to O is broken or made if it passes that length by 0.15 Å on both sides.", "film's_making": "The film is modelled by 8 cubic, periodic and stoichiometric cells of 180 atoms, with no surface and no hydrogen of their own. A learned potential cooled each from a melt, at 10 K/ps from 1,900 to 700 K, at no pressure. r²SCAN relaxed the cells to zero pressure, though a cube keeps a shear stress of about 1 GPa, and aged them: it put a vacancy (neutral, and +2) or a proton at each O, or a hydride beside each metal atom, relaxed, undid that and relaxed again, and kept any form that was over 0.04 eV lower with no O–O or metal–metal bond. A wider search can still find lower ones. A sputtered or ALD film isn't made so, and its structure may differ.", "known_errors": "At 14 sites of seven such defects in two compositions, r²SCAN's search was repeated with about twice the starts and paths. Two, of F and Cl in an O's place, found lower starts and hadn't ended. Of the others' 14 lowest barriers, eight stayed within 0.05 eV, and six fell, by 3 to 23%, so a lower hop is often missed. Converged again in cells four times as large, in r²SCAN at the lower cutoff, 13 barriers moved by 0.06 eV (root mean square; 4% of their mean), and one of them by about 20%. Another, which moves 26 atoms, didn't converge there. At the same structures, 94 r²SCAN barriers, none of them O₂'s, differed in VASP by 0.05 eV (root mean square; 4% of their mean), and the oxide ion's by 9%. Against the RPA at the same structures, 131 barriers of F, Cl, N₂ and the oxide ion differed by 8% in r²SCAN, 4% in HSE06, 5% in DD-PBE0 and 14% in HISS (root mean squares, over their mean of 1.3 eV). These defects' prefactors weren't tested, and nor was the harmonic approximation.", "lab_check": "We know of no measured barrier or rate that is surely this defect's, so these values are unchecked.", "cell": {"atoms": "In36 Ga36 O108", "side_Å": 13.16, "film's_density_g/cm³": 6.02}, "site": "cell 8, site 73 (In2Ga), an O that was chosen at random, apart from its cell's others", "charges": [{"charge": "+1", "start": {"it_is": "a fluoride ion", "its_anions": [{"atom": "F", "its_metals_(and_how_many_O_each_has)": "Ga at 1.99 Å (4 O), In at 2.31 Å (5 O), In at 2.34 Å (4 O)", "Bader_charge_e": -0.79}]}, "search": "18 relaxations at neighbouring places, 8 NEBs and 11 saddles, some of which may be the same", "hops": [{"hop": "F moves to another place", "its_move_Å": 2.39, "its_metals": {"kept": "In", "lost": "InGa", "gained": "Ga2"}, "from_its_site_at_the_start_and_the_end_Å": [0.4, 2.6], "an_O_ends_within_1_Å_of_where_it_was": true, "saddles_on_the_way": 2, "at_the_highest": "a rearrangement on the way", "film's_change": {"furthest_move": "F by 2.39 Å", "move_over_0.5_Å": "1 F, 1 O and 1 In", "bonds_broken": "2 In–O", "bonds_made": "1 In–O"}, "saddle": {"its_unstable_mode_moves_most": "O", "its_anions": [{"atom": "F", "its_metals_(and_how_many_O_each_has)": "In at 2.10 Å (4 O), Ga at 2.20 Å (4 O)", "Bader_charge_e": -0.79}], "moving_O's_metals": "Ga at 1.82 Å (4 O), In at 2.07 Å (4 O)", "atoms_within_3.5_Å_of_the_moving_O_xyz": "O 0.00 0.00 0.00; Ga -0.24 0.80 1.61; In 0.49 0.56 -1.93; O 1.59 0.95 2.10; O -0.67 -0.65 2.65; In 2.61 -0.64 0.90; In -1.37 -2.15 1.42; O -2.64 -1.34 -0.03; O -1.72 -0.02 -2.41; F 0.23 2.62 -1.64; In -2.94 0.78 -0.91; O 2.49 1.24 -1.77; O 0.97 -1.11 -3.00; O 3.02 -1.30 -1.14", "imaginary_wavenumber_cm⁻¹": 95}, "end": {"it_is": "a fluoride ion", "its_anions": [{"atom": "F", "its_metals_(and_how_many_O_each_has)": "Ga at 2.09 Å (4 O), Ga at 2.19 Å (4 O), In at 2.24 Å (5 O)", "Bader_charge_e": -0.8}]}, "end_over_the_start_eV": {"r²SCAN": 0.01, "HSE06": 0.01, "DD-PBE0": 0.0, "HISS": -0.06, "HSE06, relaxed": -0.01}, "barrier_eV": {"r²SCAN": 0.58, "HSE06": 0.56, "DD-PBE0": 0.57, "HISS": 0.57, "HSE06, relaxed": 0.56}, "barrier's_range_across_methods": {"eV": 0.02, "percent_of_their_mean": 4}, "zero-point_change_eV": 0.0, "other_saddles_that_slow_it": [{"over_r²SCAN's_highest_eV": {"r²SCAN": -0.02, "HSE06": -0.03, "DD-PBE0": -0.02, "HISS": -0.01}, "imaginary_wavenumber_cm⁻¹": 67, "zero-point_change_eV": 0.0, "prefactor_THz": {"100 °C": 4.0, "250 °C": 4.2, "400 °C": 4.3}}], "rates": {"100 °C": {"prefactor_THz": 3.8, "log10_of_the_rate_per_second": {"r²SCAN": 4.6, "HSE06": 4.9, "DD-PBE0": 4.8, "HISS": 4.6, "HSE06, relaxed": 4.9}, "range_in_decades": 0.3}, "250 °C": {"prefactor_THz": 4.1, "log10_of_the_rate_per_second": {"r²SCAN": 6.8, "HSE06": 7.0, "DD-PBE0": 7.0, "HISS": 6.9, "HSE06, relaxed": 7.1}, "range_in_decades": 0.2}, "400 °C": {"prefactor_THz": 4.3, "log10_of_the_rate_per_second": {"r²SCAN": 8.1, "HSE06": 8.2, "DD-PBE0": 8.2, "HISS": 8.1, "HSE06, relaxed": 8.2}, "range_in_decades": 0.2}}, "notes": ["Its rates count the other saddle given too, while the barrier and the prefactor beside them are those of r²SCAN's highest alone. A height over it is from single points at both saddles, as the search left them, with spin tested only at a narrow gap. Relaxed HSE06 takes HSE06's."]}], "barriers_of_the_other_hops_that_were_found,_in_r²SCAN_at_the_lower_cutoff_eV": [2.01, 2.17], "notes": ["r²SCAN's search also met a minimum 0.73 eV under the start, with the defect 3.1 Å away and 2 of the atoms moved by over 0.5 Å."]}], "note_on_the_runs": "A run of rough relaxations has up to four, with the time of all and the steps of the longest.", "run_times": ["rough r²SCAN relaxations of a search, in our DFT code, 5 runs (180 atoms): 706 to 1,659 s each on 4 vCPUs (AMD EPYC, Intel Xeon).", "rough r²SCAN bands, with their saddles and descents, in our DFT code, 8 runs (180 atoms): 1,108 to 2,312 s each on 4 vCPUs (AMD EPYC).", "r²SCAN saddle search and single point, in our DFT code (180 atoms): 207 s on 8 vCPUs (AMD EPYC).", "single points in HSE06, DD-PBE0, HISS, with the search for lower states, in our DFT code, 2 runs (180 atoms): 784 to 875 s each on 16 vCPUs (AMD EPYC).", "HSE06 saddle search and single point, in our DFT code (180 atoms): 1,106 s on 16 vCPUs (Intel Xeon).", "r²SCAN relaxation and single point, in our DFT code (180 atoms): 588 s on 8 vCPUs (Intel Xeon).", "HSE06 relaxation and single point, in our DFT code (180 atoms): 1,371 s on 16 vCPUs (Intel Xeon).", "the whole cell's rough r²SCAN force constants, by finite differences, in our DFT code, 3 runs (180 atoms): 233 to 263 s each on one H100.", "single points in r²SCAN, HSE06, DD-PBE0, HISS, with the search for lower states, in our DFT code, 2 runs (180 atoms): 42 to 49 s each on one H100."]}